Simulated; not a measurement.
{"series": "Wet etching by HF with H₃O⁺, with 3 further water molecules: MH₃–M′H₃", "what_changes": "the elements M and M′", "about": "These values are gathered from the members' own records, and the series may have further members that aren't given here. A pair of members is compared in the methods that have both. The methods disagree on it if two put it in opposite orders, each by more than any stated margin, and it's otherwise too close to tell if one is within that margin. Signs are counted likewise. A percentage is null where the mean size is within the margin. Agreement between methods doesn't show that they're right.", "quantities": [{"quantity": "the free-energy barrier at 25 °C, in kJ/mol, as the largest rise from the separate reactants, their complex or an intermediate", "methods_and_checks": ["Each cluster is a free molecule, whose name gives the bond that breaks after a dash, or as atoms 1 and 2 of its SMILES, and one step's rate isn't a film's etch rate. The functionals' values are def2-TZVPD single points by PySCF 2.15.1, in SMD water unless another continuum is named, on B3LYP-D4's structures, which a learned potential proposed, and with B3LYP-D4's vibrations. Any CCSD(T) is Psi4 1.11's DLPNO, with MP2's correction to the basis limit and ωB97M-V's solvation. The separate reactants are the cluster alone, and the etchant with its waters, each at 1 mol/L but for water, which is pure. Every method's barrier is along the path whose top is the lowest found by ωB97M-V, though it may start from a minimum beside that path, and every method's highest free energy is on that same path, which needn't be the lowest by the other methods. These calculations missed their check against measurements. ωB97M-V's barriers are 13 kJ/mol (17%) off on average for molecules in water, and order 49 of 53 clearly different pairs rightly, but its differences are about as far off as the measured ones are large. Against films' etch rates it's 27 kJ/mol (30%) off for Si, Ge and their compounds, and 44 (54%) too low for metals' oxides. It orders only 24 of 35 clear pairs of films rightly, and wrongly makes nitride faster than silica in dilute HF, and Ge slower than Si in H₂O₂.", "The etchant's parts start together, and the cost of bringing them together from a dilute bath is left out."], "members": [{"member": "SiH₃–SiH₃", "note": "Direct. Its zero leaves out the coming together of HF and H₃O⁺ from a dilute bath, whose free energy is +21 kJ/mol by ωB97M-V at 1 mol/L, from three waters round each.", "ωB97M-V": 134.5, "PBE0-D3(BJ)": 135.4, "r²SCAN-D4": 133.5, "LC-ωPBE-D3(BJ)": 147.2, "CCSD(T)": 145.3, "ωB97M-V in C-PCM": 155.9}, {"member": "SiH₃–GeH₃", "note": "Direct. Its zero leaves out the coming together of HF and H₃O⁺ from a dilute bath, whose free energy is +21 kJ/mol by ωB97M-V at 1 mol/L, from three waters round each.", "ωB97M-V": 118.6, "PBE0-D3(BJ)": 121.5, "r²SCAN-D4": 118.2, "LC-ωPBE-D3(BJ)": 133.8, "CCSD(T)": 127.3, "ωB97M-V in C-PCM": 142.0}, {"member": "GeH₃–SiH₃", "note": "Direct. Its zero leaves out the coming together of HF and H₃O⁺ from a dilute bath, whose free energy is +21 kJ/mol by ωB97M-V at 1 mol/L, from three waters round each.", "ωB97M-V": 190.7, "PBE0-D3(BJ)": 186.5, "r²SCAN-D4": 182.5, "LC-ωPBE-D3(BJ)": 199.2, "CCSD(T)": 206.1, "ωB97M-V in C-PCM": 208.7}], "agreement": {"margin": 4.0, "all methods": {"on_each_member's_sign": {"agree": 3, "disagree": 0}, "on_each_pair's_order": {"agree": 3, "disagree": 0}}, "PBE0-D3(BJ) against ωB97M-V": {"on_each_member's_sign": {"agree": 3, "disagree": 0}, "on_each_pair's_order": {"agree": 3, "disagree": 0}, "mean_difference": -0.133, "mean_absolute_difference_as_percent_of_the_mean_size": 1.8, "mean_absolute_difference_in_changes_between_members_as_percent_of_their_mean_size": 9.8}, "r²SCAN-D4 against ωB97M-V": {"on_each_member's_sign": {"agree": 3, "disagree": 0}, "on_each_pair's_order": {"agree": 3, "disagree": 0}, "mean_difference": -3.2, "mean_absolute_difference_as_percent_of_the_mean_size": 2.2, "mean_absolute_difference_in_changes_between_members_as_percent_of_their_mean_size": 10.8}, "LC-ωPBE-D3(BJ) against ωB97M-V": {"on_each_member's_sign": {"agree": 3, "disagree": 0}, "on_each_pair's_order": {"agree": 3, "disagree": 0}, "mean_difference": 12.1, "mean_absolute_difference_as_percent_of_the_mean_size": 8.2, "mean_absolute_difference_in_changes_between_members_as_percent_of_their_mean_size": 9.3}, "CCSD(T) against ωB97M-V": {"on_each_member's_sign": {"agree": 3, "disagree": 0}, "on_each_pair's_order": {"agree": 3, "disagree": 0}, "mean_difference": 11.6, "mean_absolute_difference_as_percent_of_the_mean_size": 7.9, "mean_absolute_difference_in_changes_between_members_as_percent_of_their_mean_size": 9.3}, "ωB97M-V in C-PCM against ωB97M-V": {"on_each_member's_sign": {"agree": 3, "disagree": 0}, "on_each_pair's_order": {"agree": 3, "disagree": 0}, "mean_difference": 20.9, "mean_absolute_difference_as_percent_of_the_mean_size": 14.2, "mean_absolute_difference_in_changes_between_members_as_percent_of_their_mean_size": 7.5}}}, {"quantity": "the path's highest free energy above the separate reactants at 25 °C, in kJ/mol", "methods_and_checks": ["Each cluster is a free molecule, whose name gives the bond that breaks after a dash, or as atoms 1 and 2 of its SMILES, and one step's rate isn't a film's etch rate. The functionals' values are def2-TZVPD single points by PySCF 2.15.1, in SMD water unless another continuum is named, on B3LYP-D4's structures, which a learned potential proposed, and with B3LYP-D4's vibrations. Any CCSD(T) is Psi4 1.11's DLPNO, with MP2's correction to the basis limit and ωB97M-V's solvation. The separate reactants are the cluster alone, and the etchant with its waters, each at 1 mol/L but for water, which is pure. Every method's barrier is along the path whose top is the lowest found by ωB97M-V, though it may start from a minimum beside that path, and every method's highest free energy is on that same path, which needn't be the lowest by the other methods. These calculations missed their check against measurements. ωB97M-V's barriers are 13 kJ/mol (17%) off on average for molecules in water, and order 49 of 53 clearly different pairs rightly, but its differences are about as far off as the measured ones are large. Against films' etch rates it's 27 kJ/mol (30%) off for Si, Ge and their compounds, and 44 (54%) too low for metals' oxides. It orders only 24 of 35 clear pairs of films rightly, and wrongly makes nitride faster than silica in dilute HF, and Ge slower than Si in H₂O₂.", "The etchant's parts start together, and the cost of bringing them together from a dilute bath is left out."], "members": [{"member": "SiH₃–SiH₃", "ωB97M-V": 134.5, "PBE0-D3(BJ)": 135.4, "r²SCAN-D4": 133.5, "LC-ωPBE-D3(BJ)": 147.2, "CCSD(T)": 145.3, "ωB97M-V in C-PCM": 155.9}, {"member": "SiH₃–GeH₃", "ωB97M-V": 118.6, "PBE0-D3(BJ)": 121.5, "r²SCAN-D4": 118.2, "LC-ωPBE-D3(BJ)": 133.8, "CCSD(T)": 127.3, "ωB97M-V in C-PCM": 142.0}, {"member": "GeH₃–SiH₃", "ωB97M-V": 190.7, "PBE0-D3(BJ)": 186.5, "r²SCAN-D4": 182.5, "LC-ωPBE-D3(BJ)": 199.2, "CCSD(T)": 206.1, "ωB97M-V in C-PCM": 208.7}], "agreement": {"margin": 4.0, "all methods": {"on_each_member's_sign": {"agree": 3, "disagree": 0}, "on_each_pair's_order": {"agree": 3, "disagree": 0}}, "PBE0-D3(BJ) against ωB97M-V": {"on_each_member's_sign": {"agree": 3, "disagree": 0}, "on_each_pair's_order": {"agree": 3, "disagree": 0}, "mean_difference": -0.133, "mean_absolute_difference_as_percent_of_the_mean_size": 1.8, "mean_absolute_difference_in_changes_between_members_as_percent_of_their_mean_size": 9.8}, "r²SCAN-D4 against ωB97M-V": {"on_each_member's_sign": {"agree": 3, "disagree": 0}, "on_each_pair's_order": {"agree": 3, "disagree": 0}, "mean_difference": -3.2, "mean_absolute_difference_as_percent_of_the_mean_size": 2.2, "mean_absolute_difference_in_changes_between_members_as_percent_of_their_mean_size": 10.8}, "LC-ωPBE-D3(BJ) against ωB97M-V": {"on_each_member's_sign": {"agree": 3, "disagree": 0}, "on_each_pair's_order": {"agree": 3, "disagree": 0}, "mean_difference": 12.1, "mean_absolute_difference_as_percent_of_the_mean_size": 8.2, "mean_absolute_difference_in_changes_between_members_as_percent_of_their_mean_size": 9.3}, "CCSD(T) against ωB97M-V": {"on_each_member's_sign": {"agree": 3, "disagree": 0}, "on_each_pair's_order": {"agree": 3, "disagree": 0}, "mean_difference": 11.6, "mean_absolute_difference_as_percent_of_the_mean_size": 7.9, "mean_absolute_difference_in_changes_between_members_as_percent_of_their_mean_size": 9.3}, "ωB97M-V in C-PCM against ωB97M-V": {"on_each_member's_sign": {"agree": 3, "disagree": 0}, "on_each_pair's_order": {"agree": 3, "disagree": 0}, "mean_difference": 20.9, "mean_absolute_difference_as_percent_of_the_mean_size": 14.2, "mean_absolute_difference_in_changes_between_members_as_percent_of_their_mean_size": 7.5}}}]}